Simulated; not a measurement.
{"formula": "Na3LiRuO5", "space_group": "P-1", "property": "magnetic ordering temperature, exchange couplings and magnons", "method": {"name": "r²SCAN fit to collinear orders' energies, with a classical Monte Carlo", "program": "The DFT code and UppASD 6.0.2", "known_error": "On insulators in our tests, it came within a quarter of the measured ordering temperature for 8 of 17, and was mostly too high."}, "notes": ["The couplings are from the energies of collinear orders, with the relaxed crystal held. 23 runs were made, in cells of up to 40 atoms. The k-meshes have 40 to 80 points.", "The magnons are from linear spin-wave theory without anisotropy.", "The Curie–Weiss temperature is much rougher than an ordering temperature, and can have the wrong sign where couplings compete.", "A coupling's neighbours are the number of such pairs that an atom of its first site has, on average.", "With the same couplings, quantum spins S would have mean-field and Curie–Weiss temperatures (S + 1)/S times as large as these classical ones.", "The remaining notes are on the crystal's structure and ground state.", "r²SCAN can choose the wrong magnetic order, or give one to a crystal that really has none."], "caution": "Some of these results are doubtful; see the notes after them.", "structure": {"cell": {"a": 5.607, "b": 6.003, "c": 7.286, "alpha": 76.65, "beta": 72.33, "gamma": 72.9}, "sites": [["Na", "2i", 0.017, 0.2462, 0.497], ["Na", "2i", 0.1768, 0.0537, 0.1083], ["Na", "2i", 0.1994, 0.5497, 0.1049], ["Li", "2i", 0.3918, 0.8601, 0.6628], ["Ru", "2i", 0.3999, 0.341, 0.7026], ["O", "2i", 0.1506, 0.1561, 0.7809], ["O", "2i", 0.151, 0.6186, 0.771], ["O", "2i", 0.3461, 0.9194, 0.395], ["O", "2i", 0.3467, 0.4454, 0.4239], ["O", "2i", 0.4837, 0.2687, 0.9364]], "relaxed_in": "r²SCAN", "starting_structure": "a guess, made by putting other elements into another crystal's structure, and relaxing or resizing it with learned potentials"}, "values": {"neel_temperature_K": 72, "mean_field_temperature_K": 148, "curie_weiss_temperature_K": -12, "model_keeps_the_order": true, "magnon_bandwidth_meV": 53, "fastest_magnon_speed_km_per_s": 15, "slowest_magnon_speed_km_per_s": 4.3, "mean_spins_with_what_they_induce_μB": {"Ru": 2.0}, "chief_couplings": [{"pair": "Ru–Ru", "distance_Å": 3.2, "neighbours": 1, "spins": "opposed", "J_meV": -20.0}, {"pair": "Ru–Ru", "distance_Å": 5.25, "neighbours": 1, "spins": "parallel", "J_meV": 1.8}, {"pair": "Ru–Ru", "distance_Å": 5.37, "neighbours": 1, "spins": "parallel", "J_meV": 10.1}, {"pair": "Ru–Ru", "distance_Å": 5.43, "neighbours": 1, "spins": "parallel", "J_meV": 5.6}, {"pair": "Ru–Ru", "distance_Å": 5.61, "neighbours": 2, "spins": "opposed", "J_meV": -1.1}, {"pair": "Ru–Ru", "distance_Å": 5.63, "neighbours": 1, "spins": "opposed", "J_meV": 1.7}]}, "ground_state": {"method": "r²SCAN", "program": "dft", "energy_above_hull_meV_per_atom": 0, "magnetic_order": "antiferromagnetic"}, "notes_on_the_results": {"notes": ["They are fitted to E = −Σ J e·e over pairs of unit vectors, so a positive J favours parallel spins. There are 7 couplings, out to 5.7 Å, which take in those of longer bonds. Of the couplings, 1 is too small to tell from none, and taken as none. The fit misses the energies by 0.86 meV per spin, where those energies span 38 meV per spin. So large a misfit could hide weak couplings that matter, so the results are rough.", "All of one atom's couplings add up to: Ru +38.1 meV. In such a sum each counts as positive where it favours this order. In the model, parallel spins lie 21 meV per spin above this order, with the structure held.", "In the model this order is stable against every small turn, so no spiral, canting or other order lies lower.", "The remaining notes are on the crystal's structure and ground state.", "Without a U, the gap in r²SCAN of a compound with moments on an open d shell can be several times too narrow.", "The ground state leaves out spin–orbit coupling, which is strong on Ru, and can change or remove the moments, and with them the order and any gap."]}, "run_times": {"this_property": ["r²SCAN single point, 23 runs (spin-polarised): from 12 s (40 atoms, 54 k-points) to 49 s (40 atoms, 60 k-points) on 16 vCPUs, summing to 9.3 min.", "UppASD, classical Heisenberg Monte Carlo temperature scan with the model's ground state and spin waves (4 spins and 14 couplings per cell, supercells of some thousands of spins): 16 s on 16 vCPUs (Intel Xeon).", "Together these used 2.6 vCPU-hours."]}}